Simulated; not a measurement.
{"property": "segregation of a dopant, solute or vacancy to a planar fault", "host": "GaP", "host_structure": "zinc-blende", "fault": "antiphase boundary on (1 1 0)", "guest": "Y on a site of Ga, neutral", "series": ["Guests on sites of Ga at the antiphase boundary on (1 1 0) in zinc-blende GaP"], "definition": "A segregation energy is that of the cell with the guest at a site, less that with it at the reference, 8.7 Å from the fault's middle. A negative one means that the fault binds the guest. The two elements change places across the boundary, so that as built like atoms bond, as many of each. As the clean fault relaxed, its two sides moved 0.4 Å sideways from the ideal structure's. The record is for this charge alone, which needn't be the stable one.", "method": "r²SCAN in VASP 6.6.1, with plane waves and PAW, in a fixed periodic cell of 216 sites, in which the faults lie 17 Å apart and the guest 10.9 Å from its images. The learned potential PET-MAD, which knows no charge, relaxed 20 starts, with the guest or its neighbours pushed off each site. r²SCAN relaxed every atom, from each ideal site and from a form off it, shaken and without symmetry. It took the PAW files P, Ga and Y_sv, and our own optimiser moved the atoms. Any Bader charges are critic2's, on VASP's grid, and any moments are within the PAW spheres. The plane waves had a cutoff of 350 eV, with Gaussian smearing of 0.01 eV, and energies are taken to zero width. The k-mesh was 2×2×1, shifted off Γ. Each final structure was run with and without spin, unless it had closed shells and a gap of over 0.4 eV, and the lower state kept. HSE06 and PBEsol repeated the main sites as single points on r²SCAN's structures, at 350 and 350 eV. The structures were scaled by 1.001 for PBEsol, which brings the pure host to that functional's own volume. HSE06 began from r²SCAN's spin, at the one k-point (¼, ¼, ¼) and with a coarser grid for the orbitals, and its energies add r²SCAN's change from those to its own mesh and grid. There is no spin–orbit coupling, and no vibration or temperature. Neighbours are listed out to 2.89 Å, or to 1.22 times the nearest one's distance if that is more. The clean fault's and the perfect crystal's values are from smaller cells, with their own meshes and cutoffs.", "known_errors": "No segregation energy has been checked against a measurement. Wider or longer cells moved ten guests' energies by 0.003 eV (3%) on average, and at most by 0.019. A search with about three times the starts, and harder shakes, changed one of 32 cases drawn at random by over 0.01 eV: an interstitial H, by 0.08. None of those guests had a lone pair. Any checks and tests that are quoted were made in another program, our DFT code, on like cells. On 33 cases in semiconductors, the two programs' segregation energies differed on average by 0.005 eV (2%) in r²SCAN and 0.004 (2%) in HSE06, and at most by 0.04 of 1.5 eV.", "doubts": ["Some of these results are doubtful; see the notes after them."], "segregation_energy_on_the_site_nearest_the_fault's_middle_eV": {"r2SCAN": 0.722, "HSE06": 0.792, "PBEsol": 0.468}, "agreement": "The methods agree on the sign. They span 0.324, or 49% of their mean size.", "lowest_site_near_the_fault": {"height_ang": -2.88, "segregation_energy_eV": {"r2SCAN": -0.284, "HSE06": -0.272, "PBEsol": -0.269}}, "sites": [{"height_ang": -0.92, "segregation_energy_eV": {"r2SCAN": 0.722, "HSE06": 0.792, "PBEsol": 0.468}, "r2SCAN": {"without_the_guest": {"neighbours_ang": "1 P at 2.362, 2 P at 2.398, 1 Ga at 2.407"}, "neighbours_ang": "2 P at 2.606, 1 Ga at 2.675, 1 P at 2.921, 2 P at 3.048, 1 P at 3.148", "move_off_the_site_ang": 0.89, "bader_charge_e": 1.7, "gap_on_a_mesh_that_misses_the_band_edges_eV": 1.34}}, {"height_ang": -2.88, "segregation_energy_eV": {"r2SCAN": -0.284, "HSE06": -0.272, "PBEsol": -0.269}, "r2SCAN": {"without_the_guest": {"neighbours_ang": "2 P at 2.364, 1 P at 2.380, 1 P at 2.406"}, "neighbours_ang": "2 P at 2.638, 1 P at 2.654, 1 P at 2.662", "move_off_the_site_ang": 0.13, "bader_charge_e": 1.8, "gap_on_a_mesh_that_misses_the_band_edges_eV": 1.66}}, {"height_ang": -4.86, "segregation_energy_eV": {"r2SCAN": 0.005}, "r2SCAN": {"without_the_guest": {"neighbours_ang": "1 P at 2.353, 1 P at 2.359, 2 P at 2.367"}, "neighbours_ang": "2 P at 2.628, 1 P at 2.631, 1 P at 2.636", "move_off_the_site_ang": 0.02, "bader_charge_e": 1.8, "gap_on_a_mesh_that_misses_the_band_edges_eV": 1.66}}, {"height_ang": -6.76, "segregation_energy_eV": {"r2SCAN": -0.135}, "r2SCAN": {"without_the_guest": {"neighbours_ang": "2 P at 2.367, 2 P at 2.375"}, "neighbours_ang": "2 P at 2.638, 2 P at 2.646", "move_off_the_site_ang": 0.09, "bader_charge_e": 1.8, "gap_on_a_mesh_that_misses_the_band_edges_eV": 1.68}}, {"height_ang": 8.7, "role": "the reference", "stands_at_eV": 0.0, "r2SCAN": {"without_the_guest": {"neighbours_ang": "2 P at 2.361, 2 P at 2.368"}, "neighbours_ang": "4 P at 2.632", "move_off_the_site_ang": 0.02, "bader_charge_e": 1.8, "gap_on_a_mesh_that_misses_the_band_edges_eV": 1.69}}], "relaxation_volume_at_the_reference_from_the_cell's_pressure_r2SCAN_ang3": 19.3, "clean_fault_r2SCAN": {"energy_mJ_per_m2": 569, "expansion_along_the_normal_ang": 0.016, "volume_for_each_site_ang3": 20.44}, "perfect_crystal_r2SCAN": {"space_group": "F-43m (216)", "unstrained_cell_to_which_the_indices_refer": {"a_ang": 5.466, "b_ang": 5.466, "c_ang": 5.466, "alpha": 90.0, "beta": 90.0, "gamma": 90.0}, "bulk_modulus_at_fixed_shape_and_sites_GPa": 91, "unstrained_gap_on_its_own_denser_mesh_eV": 1.9}, "structures_r2SCAN": {"about": "The atoms are those nearest the guest, in Å from it, with z along the fault's normal.", "cell_ang": [[0.0, 10.933, 0.0], [-11.596, 0.0, 0.0], [0.0, 0.0, 34.819]], "at_a_height_of_-0.92_ang": ["Y 0.000 0.000 0.000", "P -2.219 1.071 -0.845", "P 2.220 1.070 -0.846", "Ga 0.001 -2.466 1.036", "P 0.001 -1.599 -2.445", "P 1.991 2.000 1.152", "P -1.991 2.001 1.153", "P 0.000 -0.893 3.019", "Ga 0.000 3.390 1.105", "Ga 1.943 0.484 3.078", "Ga -1.942 0.484 3.079", "Ga -3.908 -0.560 -0.714", "Ga 3.910 -0.561 -0.713", "Ga -1.981 2.438 -2.767", "Ga 1.982 2.439 -2.767", "P 2.012 -3.654 1.224", "P -2.011 -3.654 1.224"], "at_the_reference": ["Y 0.000 0.000 0.000", "P 2.120 -1.560 0.001", "P -0.002 1.514 -2.153", "P -2.122 -1.557 0.001", "P -0.003 1.514 2.155", "Ga 3.891 -0.025 0.001", "Ga -3.894 -0.025 0.001", "Ga -0.002 -0.015 -3.928", "Ga -0.002 -0.014 3.931", "Ga 1.964 2.777 -1.995", "Ga 1.963 2.776 1.997", "Ga -1.968 2.777 -1.995", "Ga -1.969 2.777 1.997", "Ga 1.969 -2.814 -1.983", "Ga 1.968 -2.813 1.985", "Ga -1.973 -2.813 -1.982", "Ga -1.973 -2.812 1.984"]}, "notes_on_the_results": {"doubts": ["The two farthest sites differ by 0.135 eV, or 19% of the largest energy near the fault, so the reference is that uncertain."]}, "run_times": ["r²SCAN relaxation of the perfect crystal, in VASP (2 atoms): 101 s on 16 vCPUs (AMD EPYC).", "a search of a boundary's structures on the learned potential PET-MAD (36 atoms): 53 s on 16 vCPUs (AMD EPYC).", "r²SCAN relaxation of a fault, with single points of it and of the perfect crystal, in VASP (36 atoms): 2,203 s on 32 vCPUs (AMD EPYC).", "a search of a guest's sites and forms on the learned potential PET-MAD (216 atoms): 159 s on 16 vCPUs (AMD EPYC).", "r²SCAN runs of the wide cell without a guest, in VASP, 2 runs (216 atoms): 282 to 2,933 s each on 32 vCPUs (AMD EPYC).", "r²SCAN relaxation and single point of a guest at one site, in VASP, 10 runs (216 atoms): 1,641 to 5,547 s each on 32 vCPUs (AMD EPYC, Intel Xeon).", "HSE06 single points on r²SCAN's structures, in VASP, 3 runs (216 atoms): 1,905 to 3,057 s each on 32 vCPUs (AMD EPYC, Intel Xeon).", "PBEsol search for the perfect crystal's volume, in VASP (2 atoms): 11 s on 16 vCPUs (AMD EPYC).", "PBEsol single points on r²SCAN's structures, in VASP, 3 runs (216 atoms): 270 to 450 s each on 32 vCPUs (AMD EPYC)."]}